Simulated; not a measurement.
{"reaction": "Pt(CH3)2(CO)2 + HI → Pt(CH3)I(CO)2 + CH4", "what": "Protolysis in the gas: the I of HI takes the place of CH3 on Pt, and that leaves with its H.", "about": "One reaction of two uncharged molecules in the gas. The first is a precursor for atomic layer or chemical vapour deposition, a fragment of one or the product of its earlier exchanges, and the other a co-reactant, etchant, by-product or radical that it may meet. Such reactions run where doses overlap, and are only analogues of those on a surface. The reaction was listed by rule, so the same pair may react faster in another way, and its molecules may never have been made. Each is taken as a monomer, though some, such as BH3 and many of Al's, dimerise. Formulas show which atoms are joined, and no multiple bonds.", "method": {"program": "PySCF 2.15.1, in Gaussian basis sets with density fitting. Elements beyond Kr have scalar-relativistic core potentials, and lighter ones no relativity.", "search": "The learned potential OrbMol-v2 searched each molecule's shapes, conformers and spins. It sought the path from random guesses with the bonds half made, and by drawing the free molecules together, and followed each saddle down on both sides. Isomers of one complex are taken to interconvert freely.", "structures": "The lowest few forms of each molecule and the lowest path's saddles were relaxed in ωB97X-D3(BJ), in def2-TZVP with def2-SVP on C and H. So were that path's intermediates, and the reactants' complex and the deepest one where the potential binds them by over 34 kJ/mol, in one whole spin. That functional also gave the harmonic vibrations (by finite differences), the dipoles, the Mayer bond orders and the Hirshfeld charges, whose free atoms are spherical, spin-restricted Hartree–Fock ones.", "energies": "Single points on those structures in def2-TZVPD, with no counterpoise correction. ωB97M-V is the main method, and each molecule has the spin that is lowest in it. Open shells are unrestricted, and so is a singlet saddle, pair's complex or molecule with a partly filled d shell, where ωB97X-D3(BJ) finds that lower. Those states were tested for stability only in that functional, from which the others start. The d⁰ molecules of Cr, Ru and Os were tested too, unless a doubt says otherwise, but are taken as open shells only where all four functionals prefer that by 8 kJ/mol or more, since exact exchange favours it. Other singlet molecules are restricted and untested. r²SCAN has no exact exchange, and usually puts barriers too low. Spin–orbit coupling is left out, but for the levels of free O, OH and halogen atoms, which are from separate first-order PBE0 runs in our DFT code.", "CCSD(T)": "On restricted Hartree–Fock orbitals with a frozen core, in def2-TZVPP, plus MP2's change on going to def2-QZVPP. It isn't extrapolated to a complete basis. Transition metals' outer s and p shells, and the d shells of Ga to Br and In to I, are correlated in these valence bases with no counterpoise correction, which overbinds their saddles and complexes (by up to 26 kJ/mol, or 39%, in a few tests in MP2).", "thermal_terms": "Ideal gases at 1 bar, of rigid rotors with unscaled harmonic vibrations, each in one conformer. The entropy of modes under about 100 cm⁻¹ is damped by Grimme's formula. All the methods share these terms.", "rates": "Transition-state theory from the free reactants over each saddle, with Eckart's tunnelling. That is in series with their meeting, as hard spheres 5 Å across, and with the products' parting, by detailed balance with such a meeting (or for a single product, with its falling apart at kT/h). They're forward rates, in the limit of high pressure, with any complex in a steady state. An error of 10 kJ/mol changes one eightfold at 300 °C. The shared entropies' error can be tenfold too, and isn't in the spread."}, "known_errors": ["Against measurements on small molecules, ωB97M-V missed three of our five marks. Its reaction enthalpies are off by 7 kJ/mol on average (8%) in 27 cases with no transition metal, which passed, and by 20 (24%) in 14 with one, which missed. Its 16 rates of abstraction are off threefold on average, which passed. Its 12 other rates are off twentyfold, and their changes between like cases by 106%, which missed. The worst are its only two of transition metals: Ti(NMe2)4 with NH3 is ten million times too slow, for no known reason, and Fe(CO)4 with H2, which changes spin, 20,000 times too fast. Its 20 activation energies are off by 7 kJ/mol (42%), which missed. In that order CCSD(T), which lacks that Ti case, is off by 6%, 16%, elevenfold, eightfold and 21%. Four more cases have no calculated rate. Nearly all the rates are of silanes and germanes, and none is of Mo, W, Ru, Rh or Ir, nor of an exchange between centres, a silylation, an addition to an oxo or a transfer of O.", "In 47 random cases with a rate, most of them small, a separate search from other random starts gave one over ten times higher in 1 (2%), by 300,000 times, and over ten times lower in 2.", "DFT refines only the potential's lowest saddle for a stage, unless that fails. "], "molecules": {"Pt(CH3)2(CO)2": {"spin": "singlet", "reacting_bonds": ["Pt–C 2.09 Å, order 0.88"], "charges_e": ["Pt +0.27"], "dipole_D": 1.46, "symmetry_number": 2}, "HI": {"spin": "singlet", "reacting_bonds": ["H–I 1.61 Å, order 0.99"], "dipole_D": 0.51, "symmetry_number": 1}, "Pt(CH3)I(CO)2": {"spin": "singlet", "reacting_bonds": ["Pt–I 2.59 Å, order 0.80"], "charges_e": ["Pt +0.26"], "dipole_D": 3.72, "symmetry_number": 1}, "CH4": {"spin": "singlet", "reacting_bonds": ["H–C 1.10 Å, order 1.00"], "dipole_D": 0.0, "symmetry_number": 12}}, "reaction_enthalpy_at_298_K_kJ_mol": {"ωB97M-V": -131.5, "PW6B95-D3(BJ)": -139.2, "PBE0-D3(BJ)": -135.0, "r²SCAN-D4": -132.7, "CCSD(T)": -133.3, "range": "7.7 kJ/mol, 6% of their mean size", "signs": "agree"}, "of_which_zero_point_kJ_mol": 9.5, "reaction_entropy_at_298_K_J_mol_K": -11.7, "ωB97M-V_reaction_free_energy_at_1_bar_kJ_mol": {"100 °C": -127.1, "200 °C": -125.7, "300 °C": -124.1, "400 °C": -122.3}, "paths": [{"whole_spin": "singlet", "tries": 152, "path": "The lowest found. A lower one may exist.", "stages": [{"imaginary_mode_cm-1": "1123i", "enthalpy_over_the_free_reactants_at_298_K_kJ_mol": {"ωB97M-V": 64.4, "PW6B95-D3(BJ)": 57.3, "PBE0-D3(BJ)": 45.2, "r²SCAN-D4": 43.6, "CCSD(T)": 56.8, "range": "20.8 kJ/mol, 39% of their mean size", "signs": "agree"}, "of_which_zero_point_kJ_mol": 1.7, "entropy_at_298_K_J_mol_K": -147.4, "parting": ["Pt–C 2.23 Å, order 0.60", "H–I 1.96 Å, order 0.53"], "forming": ["Pt–I 3.14 Å, order 0.21", "H–C 1.46 Å, order 0.29"], "other_bonds_between_the_two": ["Pt–H 1.87 Å, order 0.19"], "charge_on_the_first_reactants_atoms_e": 0.3, "structure_Å": "Pt 0.00 0.00 0.00; C -0.65 0.62 -1.88; H -1.73 0.86 -1.94; H -0.09 1.52 -2.18; H -0.44 -0.20 -2.57; C 2.01 -0.02 -0.96; H 2.13 1.06 -0.78; H 2.06 -0.18 -2.04; H 2.83 -0.56 -0.47; C 0.81 -0.56 1.74; O 1.29 -0.88 2.71; C -1.70 0.53 0.64; O -2.72 0.88 0.98; I 0.39 -3.00 -0.86; H 1.15 -1.19 -0.87"}]}], "rates": {"°C": [100, 200, 300, 400], "log10_rate_constant_cm3_per_molecule_and_s": {"ωB97M-V": [-22.8, -20.9, -19.6, -18.7], "PW6B95-D3(BJ)": [-21.8, -20.1, -18.9, -18.1], "PBE0-D3(BJ)": [-20.1, -18.8, -17.8, -17.2], "r²SCAN-D4": [-19.9, -18.6, -17.7, -17.0], "CCSD(T)": [-21.7, -20.0, -18.9, -18.1], "range": [2.9, 2.3, 1.9, 1.7]}, "ωB97M-V_log10_chance_per_collision": [-13.2, -11.3, -10.1, -9.2], "ωB97M-V_limited_at_300_°C_by": "a saddle", "ωB97M-V_tunnelling_factor_at_the_highest_saddle": [2.5, 1.7, 1.4, 1.3]}, "run_times": ["search over shapes, conformers and spins, with the learned potential OrbMol-v2, 4 runs (2 to 13 atoms): 7 to 45 s each on 4 vCPUs (AMD EPYC, Intel Xeon).", "ωB97X-D3(BJ) relaxations and vibrations, and single points in four functionals, in PySCF, 2 runs (10 to 13 atoms): 477 to 604 s each on 8 vCPUs (AMD EPYC, Intel Xeon).", "ωB97X-D3(BJ) relaxations and vibrations, and single points in four functionals, in PySCF, 2 runs (2 to 5 atoms): 11 to 15 s each on 4 vCPUs (AMD EPYC).", "search for a reaction's path, with the learned potential OrbMol-v2, 2 runs (15 atoms): 597 to 644 s each on 16 vCPUs (AMD EPYC).", "ωB97X-D3(BJ) saddle search and vibrations, and single points in four functionals, in PySCF (15 atoms): 850 s on 8 vCPUs (AMD EPYC).", "CCSD(T) in a triple-zeta basis, and MP2 in that and a quadruple-zeta one, in PySCF (15 atoms): 3,098 s on 32 vCPUs (AMD EPYC).", "CCSD(T) in a triple-zeta basis, and MP2 in that and a quadruple-zeta one, in PySCF, 2 runs (10 to 13 atoms): 2,012 to 2,144 s each on 16 vCPUs (AMD EPYC, Intel Xeon).", "CCSD(T) in a triple-zeta basis, and MP2 in that and a quadruple-zeta one, in PySCF, 2 runs (2 to 5 atoms): 5 to 7 s each on 4 vCPUs (AMD EPYC)."]}